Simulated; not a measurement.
{"formula": "Sr5MnN5", "space_group": "C2/m", "property": "altermagnetism and spin splitting", "method": {"name": "r²SCAN", "program": "dft", "known_error": "Its classing of a given order agreed with a second analysis for all 137 antiferromagnets in our tests, so it is as sure as the calculated order and structure."}, "notes": ["The remaining notes are on the crystal's structure and ground state.", "r²SCAN can choose the wrong magnetic order, or give one to a crystal that really has none."], "caution": "The crystal's structure or ground state is in some doubt; see the notes after the results.", "structure": {"cell": {"a": 9.985, "b": 11.165, "c": 8.908, "beta": 110.56}, "sites": [["Sr", "4i", 0.0741, 0, 0.1986], ["Sr", "4i", 0.3354, 0, 0.0101], ["Sr", "4i", 0.3892, 0, 0.6135], ["Sr", "8j", 0.1733, 0.2685, 0.7584], ["Mn", "4g", 0, 0.2432, 0], ["N", "4i", 0.3432, 0, 0.3152], ["N", "8j", 0.0659, 0.3322, 0.169], ["N", "8j", 0.1326, 0.1487, 0.9868]], "relaxed_in": "r²SCAN", "starting_structure": "a guess, made by putting other elements into another crystal's structure, and relaxing or resizing it with learned potentials"}, "values": {"is_altermagnet": false, "largest_spin_moment_within_a_sphere_μB": 0.8}, "ground_state": {"method": "r²SCAN", "program": "dft", "energy_above_hull_meV_per_atom": 0, "magnetic_order": "antiferromagnetic"}, "notes_on_the_results": {"notes": ["In the calculated order, spins are parallel out to 7.49 Å, and opposed in all of the Mn–Mn pairs at 8.55 Å and in all at 8.91 Å. The real crystal's pattern can be another.", "It isn't an altermagnet, since a translation takes one spin's atoms to the other's, which makes the two spins' bands the same at every k-point. None of the orders that were searched is one.", "The remaining notes are on the crystal's structure and ground state.", "Calculated moments can open a gap as narrow as this crystal's in one that is really a metal, as r²SCAN's do in TaSe₂, though a real gap may also be wider."]}}